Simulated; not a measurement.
{"formula": "Fr3Hg2Cl2F5", "space_group": "I4/mmm", "property": "effective masses", "method": {"name": "r²SCAN+rVV10 without spin–orbit coupling or phonons, as the bare bands' conductivity masses, averaged over each edge's carriers at 300 K", "program": "The DFT code and BoltzTraP2 26.3.1", "known_error": "In our tests against HSE06 with spin–orbit coupling, r²SCAN's mean masses were 8% off for the electrons of 12 semiconductors and 13% off for the holes of nine, which were mostly too light."}, "notes": ["A carrier's mass is the harmonic mean over directions.", "The distance to the next band is the least at one k-point, among the states within 0.1 eV of the edge.", "Spin–orbit coupling on its heavy atoms can change the masses markedly.", "Values are capped at 50 mₑ. A heavier mass is only rough, and the interpolation's noise can make it far too light.", "Coordinates of k are in the reciprocal axes of the conventional cell.", "The remaining notes are on the crystal's structure and ground state.", "Nearly all the compounds of Fr from which the hull is built are copies of like elements' compounds, so a missing competing phase is likelier than usual.", "The gap of a halide in r²SCAN+rVV10 is typically 25 to 35% too narrow, by our tests."], "structure": {"cell": {"a": 4.809, "c": 24.85}, "sites": [["Fr", "2a", 0, 0, 0], ["Fr", "4e", 0, 0, 0.1654], ["Hg", "4e", 0, 0, 0.4105], ["Cl", "4e", 0, 0, 0.3093], ["F", "2b", 0, 0, 0.5], ["F", "8g", 0, 0.5, 0.085]], "relaxed_in": "r²SCAN+rVV10", "starting_structure": "a guess, made by putting other elements into another crystal's structure, with its cell estimated from like compounds, by learned potentials and a fit to DFT's volumes"}, "values": {"electron_mass_mₑ": 0.45, "electron_masses_by_direction_mₑ": {"in the ab plane": 0.51, "along c": 0.37}, "electron_density_of_states_mass_mₑ": 0.45, "effective_density_of_conduction_states_at_300_K_per_cm3": 7.5e+18, "conduction_bottom_at": "Γ", "distance_to_the_next_conduction_band_eV": 1.5, "hole_mass_mₑ": 2.7, "hole_masses_by_direction_mₑ": {"in the ab plane": 1.8, "along c": "over 50"}, "hole_density_of_states_mass_mₑ": 3.7, "effective_density_of_valence_states_at_300_K_per_cm3": 1.8e+20, "valence_top_at": "zone-boundary point k = (0.5, 0.5, 0)", "distance_to_the_next_valence_band_eV": 0.35}, "ground_state": {"method": "r²SCAN+rVV10", "program": "dft", "energy_above_hull_meV_per_atom": 10, "magnetic_order": "none"}, "notes_on_the_results": {"notes": ["Holes, whose edge lies at the zone-boundary point k = (0.5, 0.5, 0): 1.82 mₑ in the ab plane and 1100 along c, with a harmonic mean of 2.73. Their density-of-states mass, with all bands and valleys, is 3.75 mₑ. At the edge's own wavevector, the next band lies 0.35 eV lower. Among the states within 0.1 eV of the edge, that vertical distance is no smaller."]}, "run_times": {"this_property": ["r²SCAN+rVV10 single point with band energies, 3 runs (12 atoms, 49 k-points): from 31 s (bands at 1 k-point) to 93 s (bands at 19 k-points) on 4 vCPUs (Intel Xeon), summing to 3.2 min.", "r²SCAN+rVV10 single point with band energies, 4 runs (12 atoms, 49 k-points): from 30 s (bands at 174 k-points) to 80 s (bands at 320 k-points) on 16 vCPUs (Intel Xeon), summing to 3.3 min.", "BoltzTraP2, band interpolation and Boltzmann transport (12 atoms, 4 bands, 440 irreducible k-points): 15 s on 4 vCPUs (AMD EPYC).", "Together these used 67 vCPU-minutes."]}}